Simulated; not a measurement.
{"series": "Grain boundaries in CoAl (CsCl type): the misorientation of the (111) twin, on other planes through [1-10]", "what_changes": "the plane's inclination to (111)", "about": "These values are gathered from the members' own records, and the series may have further members that aren't given here. A pair of members is compared in the methods that have both. The methods disagree on it if two put it in opposite orders, each by more than any stated margin, and it's otherwise too close to tell if one is within that margin. Signs are counted likewise. A percentage is null where the mean size is within the margin. Agreement between methods doesn't show that they're right.", "quantities": [{"quantity": "the boundary's energy, in J/m²"}, {"quantity": "the work of separation, in J/m²"}, {"quantity": "the excess volume, in Å³/Å²", "methods_and_checks": [{"for": ["0.0°, Σ3 (111)[1-10] symmetric tilt boundary", "19.5°, Σ3 (552)/(112)[1-10] asymmetric tilt boundary", "25.2°, Σ3 (441)/(225)[1-10] asymmetric tilt boundary", "35.3°, Σ3 (110)/(114)[1-10] asymmetric tilt boundary", "43.3°, Σ3 (55-1)/(117)[1-10] asymmetric tilt boundary", "70.5°, Σ3 (11-1)/(-1-15)[1-10] asymmetric tilt boundary", "76.7°, Σ3 (44-5)/(-2-27)[1-10] asymmetric tilt boundary", "90.0°, Σ3 (112)[1-10] symmetric tilt boundary"], "about": "DFT at 0 K in the DFT code, on the lowest form that a search with potentials found, but for any that was set aside. The boundary has the crystal's own composition. The parted faces keep the boundary's repeat, with no larger reconstruction, and may keep part of the boundary. A larger repeat or a further search may find a weaker cut. Our energies of conducting compounds' boundaries have no lab check, as we found no usable measurement."}, {"for": ["54.7°, Σ3 (22-1)/(001)[1-10] asymmetric tilt boundary"], "about": "DFT at 0 K in the DFT code, on the lowest form that a search with potentials found, but for any that was set aside. The boundary has the crystal's own composition. The parted faces keep the boundary's repeat, or a small multiple of it, with no larger reconstruction, and may keep part of the boundary. A larger repeat or a further search may find a weaker cut. Our energies of conducting compounds' boundaries have no lab check, as we found no usable measurement."}]}]}